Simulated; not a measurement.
{"series": "Thermal ALD on IrAl(110) from IrH(PF3)4", "what_changes": "the co-reactant", "about": "These values are gathered from the members' own records, and the series may have further members that aren't given here. A pair of members is compared in the methods that have both. The methods disagree on it if two put it in opposite orders, each by more than any stated margin, and it's otherwise too close to tell if one is within that margin. Signs are counted likewise. A percentage is null where the mean size is within the margin. Agreement between methods doesn't show that they're right.", "quantities": [{"quantity": "the width of the film's window of self-limited growth up to 400 °C, in K (25 for each temperature in it)", "methods_and_checks": ["Our own mean-field simulations of thermal ALD on one face of the film, every 25 °C from 50 to 650 °C, with rate constants from plane-wave DFT: rev-vdW-DF2's structures and vibrations, and each functional's single points. Doses are 10 Pa of the precursor for 2 s and 100 Pa of each co-reactant for 10 s. optB88-vdW is close kin to rev-vdW-DF2, and RPBE has no dispersion, which can give a molecule a false barrier to landing. The model has only the film's own surface and buries free carbon only where a quantity says so, so it can miss the decomposition that ends a real window. It assumes that by-products never return, so that an uphill cycle can run, that a dose of Si or B limits itself, and that just one layer of a compound film can react in a cycle, and mixes freely. It also assumes that H and a co-reactant's own species don't crowd the precursor's, though in DFT's layers they do. Many windows rest on that, so a note gives rev-vdW-DF2's value with shared crowding where it differs. Each cycle has its own list of steps, whose choice can change a carbon-bearing precursor's growth hundreds of times, and decide whether there is any. A full layer can jam, since a step's products need their whole size in it, which can give a false lack of growth. Growth can be very sensitive to those sizes: making one residue 7% smaller cut one cycle's a hundredfold, and giving fragments that differ only in H their own sizes, in place of one, moved some onsets by over 200 K, in several functionals alike. Growth counts as the film's where it's near its composition, the precursor doesn't go on depositing with its residues, and no one foreign solid stays favoured, with over one atom a nm² of its foreign elements on the face, through all the doses (in unlimited growth, the precursor's) of the last cycle, or of most of the last ones where they swing. One usually is after some dose, so a real film may be impure. Growth doesn't count as self-limited where a longer dose of the precursor, or of a co-reactant with Al or Zn, was found to raise the deposit steeply, to several layers. All four functionals put every checked deposition from a halide, a carbonyl or RuO4 too far uphill, by about half of its enthalpy's mean size, so a lack of growth, or etching, may be false even where they agree. This model missed our pass mark against published processes (70% of each outcome right, and temperatures within 50 K, better than guessing their median and 75% in order). So did an earlier version, whose cases guided its changes. It ran at its own doses, on flat faces, and is fitted to no case, but wasn't built blind to any. Growth counted, self-limited or not, at any temperature that the paper tried, unless one foreign solid stayed favoured. The figures are rev-vdW-DF2's. Its new cases are too few for a pass. Of 6 processes that grew the metal, it grew it in 3, but all of those are just old cases with one more dose. In 6 that grew an oxide or a nitride, it grew no metal, but nothing else either. For 7 precursors, its temperatures of decomposition were a mean 219 K from the published ones (42% of the absolute temperature; +162 K with its sign), or 120 K (23%; +40 K) if their carbon can become graphite, against 85 K for guessing their median. Many of the published ones are only upper bounds, and one is disputed. On the old cases, which are no test of the changes, it grew the metal in 19 of the 24 that did (RPBE in 4, and rev-vdW-DF2 in 2 if every adsorbate crowds every other), and wrongly in 3 of the 11 that didn't. It was off by 78 K (16%; +58 K) in 18 lowest reported temperatures of growth, against 47 K for guessing, and by 267 K (50%; +255 K) in 8 of decomposition, or 126 K (24%; +37 K) with graphite, against 86 K. Temperatures outside 50 to 650 °C count as those ends, and without graphite 9 of the 15 precursors didn't decompose below 650 °C. Most of the processes that grew the metal burn the ligands of Ru, Rh or Ir, and none confirms the model's growth from a chloride, or of a silicide or an aluminide. The model also missed our pass mark on published processes for Co, Cu, Ni, Pt, W and four nitrides, with no silicide or aluminide among them. They were listed beforehand, but the model was then changed after runs on closely related cycles, and a few weren't calculated. In rev-vdW-DF2 it grew the metal in 13 of 15 that did (7 if every adsorbate crowds every other, and 4 in RPBE), though two of those were only a Cu precursor's own decomposition. The count stayed at 13 until more of nitrogen's steps were added, which made it 14, but that came after these results had been seen, so the gain is no test. It grew the metal in just 2 of 12 more that had been set aside as poorer tests. It grew a conducting nitride in 2 of 10 that did, and only from 450 °C. Of 28 that gave an oxide, another nitride or nothing, it wrongly grew the conductor in 11 (4 with that crowding), and nothing in 14. With O₂ or O₃ as the only co-reactant, all 12 processes of Co, Cu, Ni and W really gave oxides, but it gave the metal in 7. It was off by a mean 122 K (23% of the absolute temperature; +89 K with its sign) in 11 lowest reported temperatures of growth, most of all on the nitrides, against 79 K for guessing their median. In 11 temperatures of decomposition, many only bounds and none on Cu or Ni, it was off by 264 K (51%; +264 K), or 135 K (26%; +84 K) with graphite, against 66 K. Those figures count as 650 °C the 2 that didn't grow below that, and the 7 that didn't decompose (1 with graphite)."], "members": [{"member": "Al(C2H5)3", "note": "AlF3 leaves as fast as its vapour pressure in the model allows at 500 to 525 °C in r²SCAN+rVV10; 425 °C in optB88-vdW. That rate is an upper bound, and the pressure can be several powers of ten off, so any etching, onset or end of growth there is unsure.", "rev-vdW-DF2": 0.0, "r²SCAN+rVV10": 0.0, "optB88-vdW": 0.0, "RPBE": 0.0}, {"member": "Al(CH3)2Cl and then H2", "note": "AlF or AlF3 leaves as fast as its vapour pressure in the model allows at 425 and 500 to 525 °C in r²SCAN+rVV10; 425 °C in optB88-vdW. That rate is an upper bound, and the pressure can be several powers of ten off, so any etching, onset or end of growth there is unsure.", "rev-vdW-DF2": 0.0, "r²SCAN+rVV10": 0.0, "optB88-vdW": 0.0, "RPBE": 0.0}, {"member": "Al(CH3)3", "note": "In RPBE the equations couldn't be integrated at some temperatures up to 400 °C, which count as giving no growth. AlF3 leaves as fast as its vapour pressure in the model allows at 500 to 525 °C in r²SCAN+rVV10; 425 °C in optB88-vdW. That rate is an upper bound, and the pressure can be several powers of ten off, so any etching, onset or end of growth there is unsure.", "rev-vdW-DF2": 0.0, "r²SCAN+rVV10": 0.0, "optB88-vdW": 0.0, "RPBE": 0.0}, {"member": "Al(CH3)3 and then H2", "note": "AlF or AlF3 leaves as fast as its vapour pressure in the model allows at 425 and 500 to 525 °C in r²SCAN+rVV10; 425 °C in optB88-vdW. That rate is an upper bound, and the pressure can be several powers of ten off, so any etching, onset or end of growth there is unsure.", "rev-vdW-DF2": 0.0, "r²SCAN+rVV10": 0.0, "optB88-vdW": 0.0, "RPBE": 0.0}, {"member": "Al(CH3CH(CH2)CH3)3", "note": "AlF3 leaves as fast as its vapour pressure in the model allows at 500 to 525 °C in r²SCAN+rVV10; 425 °C in optB88-vdW. That rate is an upper bound, and the pressure can be several powers of ten off, so any etching, onset or end of growth there is unsure.", "rev-vdW-DF2": 0.0, "r²SCAN+rVV10": 0.0, "optB88-vdW": 0.0, "RPBE": 0.0}, {"member": "Al(N(CH3)2)3 and then H2", "note": "AlF3 leaves as fast as its vapour pressure in the model allows at 500 to 525 °C in r²SCAN+rVV10; 425 °C in optB88-vdW. That rate is an upper bound, and the pressure can be several powers of ten off, so any etching, onset or end of growth there is unsure.", "rev-vdW-DF2": 0.0, "r²SCAN+rVV10": 0.0, "optB88-vdW": 0.0, "RPBE": 0.0}, {"member": "AlCl3 and then H2", "note": "AlCl2F or AlF3 leaves as fast as its vapour pressure in the model allows at 175 and 500 to 525 °C in r²SCAN+rVV10; 150 and 425 °C in optB88-vdW. That rate is an upper bound, and the pressure can be several powers of ten off, so any etching, onset or end of growth there is unsure.", "rev-vdW-DF2": 0.0, "r²SCAN+rVV10": 0.0, "optB88-vdW": 0.0, "RPBE": 0.0}, {"member": "AlH(CH3)2", "note": "AlF3 leaves as fast as its vapour pressure in the model allows at 500 to 525 °C in r²SCAN+rVV10; 425 °C in optB88-vdW. That rate is an upper bound, and the pressure can be several powers of ten off, so any etching, onset or end of growth there is unsure.", "rev-vdW-DF2": 0.0, "r²SCAN+rVV10": 0.0, "optB88-vdW": 0.0, "RPBE": 0.0}, {"member": "AlH3(N(CH3)3)", "note": "AlF3 leaves as fast as its vapour pressure in the model allows at 500 to 525 °C in r²SCAN+rVV10; 425 °C in optB88-vdW. That rate is an upper bound, and the pressure can be several powers of ten off, so any etching, onset or end of growth there is unsure.", "rev-vdW-DF2": 0.0, "r²SCAN+rVV10": 0.0, "optB88-vdW": 0.0, "RPBE": 0.0}, {"member": "AlI3 and then H2", "note": "AlF3 leaves as fast as its vapour pressure in the model allows at 500 to 525 °C in r²SCAN+rVV10; 425 °C in optB88-vdW. That rate is an upper bound, and the pressure can be several powers of ten off, so any etching, onset or end of growth there is unsure.", "rev-vdW-DF2": 0.0, "r²SCAN+rVV10": 0.0, "optB88-vdW": 0.0, "RPBE": 0.0}], "agreement": {"margin": 25.0, "all methods but RPBE": {"on_each_member's_sign": {"agree": 0, "disagree": 0, "too_close_to_tell": 10}, "on_each_pair's_order": {"agree": 0, "disagree": 0, "too_close_to_tell": 45}}, "all methods": {"on_each_member's_sign": {"agree": 0, "disagree": 0, "too_close_to_tell": 10}, "on_each_pair's_order": {"agree": 0, "disagree": 0, "too_close_to_tell": 45}}, "r²SCAN+rVV10 against rev-vdW-DF2": {"on_each_member's_sign": {"agree": 0, "disagree": 0, "too_close_to_tell": 10}, "on_each_pair's_order": {"agree": 0, "disagree": 0, "too_close_to_tell": 45}, "mean_difference": 0.0, "mean_absolute_difference_as_percent_of_the_mean_size": null, "mean_absolute_difference_in_changes_between_members_as_percent_of_their_mean_size": null}, "optB88-vdW against rev-vdW-DF2": {"on_each_member's_sign": {"agree": 0, "disagree": 0, "too_close_to_tell": 10}, "on_each_pair's_order": {"agree": 0, "disagree": 0, "too_close_to_tell": 45}, "mean_difference": 0.0, "mean_absolute_difference_as_percent_of_the_mean_size": null, "mean_absolute_difference_in_changes_between_members_as_percent_of_their_mean_size": null}, "RPBE against rev-vdW-DF2": {"on_each_member's_sign": {"agree": 0, "disagree": 0, "too_close_to_tell": 10}, "on_each_pair's_order": {"agree": 0, "disagree": 0, "too_close_to_tell": 45}, "mean_difference": 0.0, "mean_absolute_difference_as_percent_of_the_mean_size": null, "mean_absolute_difference_in_changes_between_members_as_percent_of_their_mean_size": null}}}]}